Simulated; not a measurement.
{"material": "I4₁/a BaMoO₄(101) on P2/c InTaO₄(010)", "family": "junctions of semiconductors and insulators", "design": {"substrate": "InTaO4", "film": "BaMoO4", "fit": 1}, "method": "One abrupt interface between two stoichiometric slabs in vacuum, at 0 K, with the film strained to the substrate. Indices are on the axes of each space group's standard setting. Each crystal was relaxed beforehand in r²SCAN+rVV10 in VASP. The learned potential PET-MAD ranked its faces and endings, and with D3 chose the arrangement, and but for magnetic metals and some other magnets set the film's thinning and inner displacements and each slab's far face, which DFT holds as they are. r²SCAN+rVV10 in our DFT code (PAW, 480 eV, dipole correction) relaxed up to 6 Å on each side of the interface, and the same atoms of each slab alone, for up to three pairs of endings. The values are those of the pair with the highest work of separation less the cost of its two cuts, which is the potential's less what the bare slabs gain in DFT. Band edges are those of the unstrained bulk crystals in HSE06, plus any spin–orbit shift from r²SCAN in VASP, lined up by the atoms' potentials in each slab's middle, and followed to the interface along any field there.", "check_against_measurements": {"summary": "The valence offsets were compared with published measurements on 103 pairs, whatever face was measured, and the conduction offsets on 40, many of them derived from measured gaps. They were 0.91 and 0.93 eV off (root mean square). Half of the valence offsets were within 0.38 eV, but 19 missed by over 1 eV, and the worst by 3.9 eV. Sorted afterwards, those with a face that is said to be made neutral by a partly filled plane, or with a warning of a field, did no better than predicting no change, and those with a gap of over 6 eV were about 1.2 eV off. The work and the dipole are unchecked. About a fifth of the library was added after this comparison: most of its magnets, ordered alloys and semimetals, every crystal of over 24 atoms, and those with Pr, Nd or a noble gas.", "properties": {"valence offset": {"bar": "missed, with a mean error in a change of 0.92 eV, against a bar of 0.35 and 1.76 for predicting no change", "least_change_taken_as_resolved": "0.95 eV"}, "conduction offset": {"bar": "missed, with a mean error in a change of 0.70 eV, against a bar of 0.35 and 1.42 for predicting no change", "least_change_taken_as_resolved": "0.95 eV"}}}, "known_limit": "Our DFT code often warns that a k-mesh, which is shifted off Γ, lacks the crystal's symmetry. For 107 bulk crystals with that warning, the HSE06 gaps were within 0.1 eV of VASP's. Its effect on the slabs is untested.", "warnings": ["Nothing tests how far the two crystals would react in time, or whether this interface could be grown. Other faces, endings or oxygen contents can give very different values."], "substrate": {"formula": "InTaO4", "space_group": "P2/c", "lattice_lengths_A": [4.837, 5.782, 5.162], "face": "(010)", "cells_in_the_ending": 1, "outer_planes_before_relaxing": "O₂, In at 0.3 Å, Ta at 1.2 Å, O₂ at 1.6 Å", "on_the_relaxed_bare_face": "each element's outermost atom lies at a depth of 0.0 Å for O, 0.5 Å for In and 1.1 Å for Ta", "hse06_gap_eV": 5.36, "r2scan_rvv10_gap_without_spin_orbit_coupling_eV": 4.31, "spin_orbit_coupling_included": true, "bare_ionisation_energy_eV": 8.05, "bare_electron_affinity_eV": 2.69}, "film": {"formula": "BaMoO4", "space_group": "I4_1/a", "lattice_lengths_A": [5.588, 5.588, 12.626], "face": "(101)", "cells_in_the_ending": 1, "outer_planes_before_relaxing": "BaO, O at 0.5 Å, O at 1.0 Å, MoO at 1.4 Å", "on_the_relaxed_bare_face": "each element's outermost atom lies at a depth of 0.0 Å for O, 0.1 Å for Ba and 1.2 Å for Mo", "note": "The lattice lengths are the unstrained crystal's, and the bare levels the strained film's.", "hse06_gap_eV": 5.52, "r2scan_rvv10_gap_without_spin_orbit_coupling_eV": 4.45, "spin_orbit_coupling_included": true, "bare_ionisation_energy_eV": 6.46, "bare_electron_affinity_eV": 0.93}, "fit": "2 cells of BaMoO₄(101) on 3 of InTaO₄(010), with [1-1-1] along [10-1], in 74.9 Å² and 240 atoms; the film is strained by +1.3% and −4.2% in the plane and +1.5% along its normal", "values": {"valence_offset_eV": -0.39, "conduction_offset_eV": -0.23, "work_of_separation_J_per_m2": 0.75, "shortest_distance_across_A": 2.21, "interface_dipole_eV": -1.99, "alignment": "staggered (type II), with the lower conduction edge in BaMoO₄ and the higher valence edge in InTaO₄"}, "standard_errors": {}, "definitions": {"valence_offset_eV": "The film's valence edge less the substrate's.", "conduction_offset_eV": "The film's conduction edge less the substrate's.", "work_of_separation_J_per_m2": "The energy to part the interface into two relaxed slabs, with the film still strained.", "shortest_distance_across_A": "The shortest distance between an atom of the substrate and one of the film.", "interface_dipole_eV": "How far joining raises the film's levels against the substrate's, from where a common vacuum level puts them."}, "search": ["the learned potential PET-MAD, with D3's dispersion, relaxed 32 placings, and has a work of separation of 0.75 J/m² for this one", "InTaO₄ ends, before relaxing and in one cell of its face, in O₂, In at 0.3 Å, Ta at 1.2 Å, O₂ at 1.6 Å", "BaMoO₄ ends, before relaxing and in one cell of its face, in BaO, O at 0.5 Å, O at 1.0 Å, MoO at 1.4 Å"], "other_endings": [], "bonding": "shortest distance across 2.21 Å (O–In, the film's atom first); contacts within 1.17 times their covalent radii and 0.7 Å of both atoms' shortest: O–In 2.7 per nm² at 2.21–2.22 Å, Ba–O 5.3 per nm² at 2.62–2.94 Å", "structure": {"cell_A": [[4.957, 5.161, 0.0], [-9.555, 5.161, 0.0], [0.0, 0.0, 57.6]], "symbols": "O O In Ta O O O O Ta In O O O O In Ta O O O O Ta In O O O O In Ta O O O O Ta In O O O O In Ta O O O O Ta In O O O O In Ta O O O O Ta In O O O O In Ta O O O O Ta In O O O O In Ta O O O O Ta In O O O O In Ta O O O O Ta In O O O O In Ta O O O O Ta In O O O O In Ta O O O O Ta In O O O O In Ta O O O O Ta In O O O O In Ta O O O O Ta In O O Ba O O O Mo O O Mo O O O Ba Ba O O O Mo O O Mo O O O Ba Ba O O O Mo O O Mo O O O Ba Ba O O O Mo O O Mo O O O Ba Ba O O O Mo O O Mo O O O Ba Ba O O O Mo O O Mo O O O Ba Ba O O O Mo O O Mo O O O Ba Ba O O O Mo O O Mo O O O Ba", "substrate_atoms": 144, "positions_from_the_learned_potential_A": [[-3.41, 7.44, 7.2], [-1.13, 5.47, 7.2], [-4.63, 9.04, 7.74], [-2.27, 6.45, 8.32], [-8.2, 4.89, 8.84], [-1.18, 8.01, 8.84], [-1.25, 5.47, 9.99], [-3.29, 7.44, 9.98], [-2.21, 9.03, 10.43], [-4.69, 6.45, 11.24], [-0.97, 8.25, 11.61], [-8.4, 4.65, 11.61], [-3.51, 7.23, 12.97], [-1.03, 5.67, 12.97], [-4.63, 9.03, 13.31], [-2.27, 6.45, 14.17], [-8.18, 4.84, 14.58], [-1.19, 8.07, 14.58], [-1.25, 5.49, 15.76], [-3.29, 7.42, 15.76], [-7.17, 3.87, 16.17], [-4.69, 6.45, 17.03], [-0.97, 8.25, 17.37], [-8.4, 4.65, 17.37], [-3.51, 7.23, 18.75], [-1.03, 5.67, 18.75], [-4.63, 9.03, 19.09], [-2.27, 6.45, 19.95], [-8.18, 4.84, 20.36], [-1.19, 8.07, 20.36], [-1.25, 5.49, 21.54], [-3.29, 7.42, 21.54], [-7.17, 3.87, 21.95], [-4.69, 6.45, 22.81], [-0.97, 8.25, 23.15], [-8.4, 4.65, 23.15], [-3.5, 7.23, 24.5], [-1.02, 5.66, 24.52], [-4.63, 9.03, 24.86], [-2.24, 6.49, 25.69], [-8.21, 4.85, 26.12], [-1.23, 8.09, 26.07], [-1.22, 5.49, 27.31], [-3.3, 7.43, 27.28], [-2.26, 9.04, 27.78], [-4.64, 6.33, 28.35], [-1.02, 8.17, 28.79], [-8.37, 4.73, 29.0], [1.3, 2.28, 7.2], [-5.97, 5.47, 7.2], [0.09, 3.88, 7.74], [-7.11, 6.45, 8.32], [1.47, 4.89, 8.84], [-6.01, 8.01, 8.84], [-6.09, 5.47, 9.99], [1.43, 2.28, 9.98], [2.51, 3.87, 10.43], [0.03, 1.29, 11.24], [-5.81, 8.25, 11.61], [1.27, 4.65, 11.61], [1.21, 2.07, 12.97], [-5.87, 5.67, 12.97], [0.09, 3.87, 13.31], [-7.11, 6.45, 14.17], [1.49, 4.84, 14.58], [-6.03, 8.07, 14.58], [-6.09, 5.49, 15.76], [1.43, 2.25, 15.76], [2.51, 3.87, 16.17], [0.03, 1.29, 17.03], [-5.81, 8.25, 17.37], [1.27, 4.65, 17.37], [1.21, 2.07, 18.75], [-5.87, 5.67, 18.75], [0.09, 3.87, 19.09], [-7.11, 6.45, 19.95], [1.49, 4.84, 20.36], [-6.03, 8.07, 20.36], [-6.09, 5.49, 21.54], [1.43, 2.25, 21.54], [2.51, 3.87, 21.95], [0.03, 1.29, 22.81], [-5.81, 8.25, 23.15], [1.27, 4.65, 23.15], [1.2, 2.08, 24.51], [-5.88, 5.67, 24.52], [0.11, 3.88, 24.87], [-7.13, 6.45, 25.7], [1.54, 4.81, 26.14], [-6.03, 8.04, 26.11], [-6.13, 5.46, 27.29], [1.42, 2.28, 27.34], [2.56, 3.86, 27.76], [0.09, 1.35, 28.63], [-5.81, 8.01, 28.88], [1.42, 4.75, 28.91], [-3.53, 2.28, 7.2], [3.71, 5.47, 7.2], [-4.75, 3.88, 7.74], [-2.39, 1.29, 8.32], [-3.36, 4.89, 8.84], [-1.3, 2.85, 8.84], [3.59, 5.47, 9.99], [-3.41, 2.28, 9.98], [-2.33, 3.87, 10.43], [0.15, 6.45, 11.24], [-1.09, 3.09, 11.61], [-3.57, 4.65, 11.61], [-3.63, 2.07, 12.97], [3.81, 5.67, 12.97], [-4.75, 3.87, 13.31], [-2.39, 1.29, 14.17], [-3.35, 4.84, 14.58], [-1.31, 2.91, 14.58], [3.59, 5.49, 15.76], [-3.41, 2.25, 15.76], [-2.33, 3.87, 16.17], [0.15, 6.45, 17.03], [-1.09, 3.09, 17.37], [-3.57, 4.65, 17.37], [-3.63, 2.07, 18.75], [3.81, 5.67, 18.75], [-4.75, 3.87, 19.09], [-2.39, 1.29, 19.95], [-3.35, 4.84, 20.36], [-1.31, 2.91, 20.36], [3.59, 5.49, 21.54], [-3.41, 2.25, 21.54], [-2.33, 3.87, 21.95], [0.15, 6.45, 22.81], [-1.09, 3.09, 23.15], [-3.57, 4.65, 23.15], [-3.63, 2.06, 24.55], [3.81, 5.68, 24.54], [-4.74, 3.88, 24.85], [2.57, 6.44, 25.74], [-3.39, 4.89, 26.14], [-1.33, 2.93, 26.1], [3.65, 5.49, 27.38], [-3.43, 2.26, 27.33], [-2.34, 3.89, 27.68], [0.15, 6.43, 28.59], [-1.24, 3.0, 28.89], [-3.46, 4.74, 28.96], [0.28, 1.32, 50.31], [-2.24, 2.07, 50.4], [2.3, 2.82, 50.01], [0.14, 5.01, 49.51], [-5.67, 7.94, 49.26], [-5.19, 9.63, 48.97], [-0.43, 2.6, 48.15], [0.15, 4.27, 47.92], [-3.41, 1.91, 47.7], [1.74, 4.13, 47.17], [-8.15, 5.23, 46.85], [3.72, 5.76, 46.59], [-7.21, 7.28, 45.33], [-0.29, 2.7, 45.1], [-5.2, 8.88, 44.79], [2.27, 5.92, 44.33], [-1.33, 3.62, 44.0], [-8.01, 5.28, 43.75], [1.6, 3.46, 42.99], [2.18, 5.12, 42.74], [-1.42, 2.82, 42.41], [3.75, 5.02, 41.95], [1.14, 6.04, 41.65], [0.8, 1.46, 41.41], [-5.21, 8.13, 40.14], [1.71, 3.55, 39.91], [-0.9, 4.57, 39.61], [-0.69, 1.61, 39.14], [0.68, 4.46, 38.81], [1.25, 6.13, 38.56], [3.6, 4.3, 37.81], [-0.78, 0.81, 37.56], [0.58, 3.67, 37.23], [-8.76, 5.86, 36.76], [-1.82, 1.73, 36.46], [-6.75, 7.47, 36.23], [-0.9, 3.82, 34.95], [3.75, 4.27, 34.59], [1.09, 5.48, 34.52], [1.18, 2.65, 33.57], [2.64, 5.34, 33.68], [-1.68, 1.82, 33.47], [-8.51, 5.08, 32.77], [1.32, 1.55, 32.19], [2.5, 4.79, 32.03], [-6.63, 6.78, 31.54], [0.12, 1.7, 30.81], [-4.84, 8.64, 31.21], [-2.02, 6.48, 50.31], [-4.54, 7.23, 50.4], [-4.96, 2.82, 50.01], [-7.11, 5.01, 49.51], [-3.37, 2.78, 49.26], [-2.89, 4.47, 48.97], [-2.73, 7.76, 48.15], [-7.11, 4.27, 47.92], [-5.71, 7.07, 47.7], [-5.51, 4.13, 47.17], [-0.9, 5.23, 46.85], [-3.54, 5.76, 46.59], [0.04, 7.28, 45.33], [-2.59, 7.86, 45.1], [-2.9, 3.72, 44.79], [-4.99, 5.92, 44.33], [-3.62, 8.78, 44.0], [-0.75, 5.28, 43.75], [-5.65, 3.46, 42.99], [-5.08, 5.12, 42.74], [-3.72, 7.98, 42.41], [-3.51, 5.02, 41.95], [-6.12, 6.04, 41.65], [-1.49, 6.62, 41.41], [-2.91, 2.97, 40.14], [-5.54, 3.55, 39.91], [-8.15, 4.57, 39.61], [-2.99, 6.77, 39.14], [-6.58, 4.46, 38.81], [-6.01, 6.13, 38.56], [-3.65, 4.3, 37.81], [-3.08, 5.97, 37.56], [-6.67, 3.67, 37.23], [-1.51, 5.86, 36.76], [-4.12, 6.89, 36.46], [0.51, 7.47, 36.23], [-3.15, 8.93, 34.98], [-3.5, 4.36, 34.69], [-6.16, 5.44, 34.45], [-1.0, 7.62, 33.41], [-4.57, 5.33, 33.63], [-4.02, 6.99, 33.42], [-1.45, 5.0, 32.43], [-1.22, 6.69, 31.93], [-4.58, 4.58, 32.06], [0.2, 6.7, 30.79], [-2.6, 7.18, 31.0], [-2.51, 2.98, 31.18]], "relaxed_positions_A": [[-3.41, 7.44, 7.2], [-1.13, 5.47, 7.2], [-4.63, 9.04, 7.74], [-2.27, 6.45, 8.32], [-8.2, 4.89, 8.84], [-1.18, 8.01, 8.84], [-1.25, 5.47, 9.99], [-3.29, 7.44, 9.98], [-2.21, 9.03, 10.43], [-4.69, 6.45, 11.24], [-0.97, 8.25, 11.61], [-8.4, 4.65, 11.61], [-3.51, 7.23, 12.97], [-1.03, 5.67, 12.97], [-4.63, 9.03, 13.31], [-2.27, 6.45, 14.17], [-8.18, 4.84, 14.58], [-1.19, 8.07, 14.58], [-1.25, 5.49, 15.76], [-3.29, 7.42, 15.76], [-7.17, 3.87, 16.17], [-4.69, 6.45, 17.03], [-0.97, 8.25, 17.37], [-8.4, 4.65, 17.37], [-3.51, 7.23, 18.75], [-1.03, 5.67, 18.75], [-4.63, 9.03, 19.09], [-2.27, 6.45, 19.95], [-8.18, 4.84, 20.36], [-1.19, 8.07, 20.36], [-1.25, 5.49, 21.54], [-3.29, 7.42, 21.54], [-7.17, 3.87, 21.95], [-4.69, 6.45, 22.81], [-0.97, 8.25, 23.15], [-8.4, 4.65, 23.15], [-3.5, 7.23, 24.51], [-1.03, 5.66, 24.52], [-4.64, 9.03, 24.87], [-2.24, 6.49, 25.7], [-8.21, 4.85, 26.13], [-1.23, 8.09, 26.08], [-1.23, 5.49, 27.32], [-3.31, 7.44, 27.3], [-2.26, 9.04, 27.79], [-4.65, 6.33, 28.38], [-1.01, 8.18, 28.81], [-8.37, 4.73, 29.01], [1.3, 2.28, 7.2], [-5.97, 5.47, 7.2], [0.09, 3.88, 7.74], [-7.11, 6.45, 8.32], [1.47, 4.89, 8.84], [-6.01, 8.01, 8.84], [-6.09, 5.47, 9.99], [1.43, 2.28, 9.98], [2.51, 3.87, 10.43], [0.03, 1.29, 11.24], [-5.81, 8.25, 11.61], [1.27, 4.65, 11.61], [1.21, 2.07, 12.97], [-5.87, 5.67, 12.97], [0.09, 3.87, 13.31], [-7.11, 6.45, 14.17], [1.49, 4.84, 14.58], [-6.03, 8.07, 14.58], [-6.09, 5.49, 15.76], [1.43, 2.25, 15.76], [2.51, 3.87, 16.17], [0.03, 1.29, 17.03], [-5.81, 8.25, 17.37], [1.27, 4.65, 17.37], [1.21, 2.07, 18.75], [-5.87, 5.67, 18.75], [0.09, 3.87, 19.09], [-7.11, 6.45, 19.95], [1.49, 4.84, 20.36], [-6.03, 8.07, 20.36], [-6.09, 5.49, 21.54], [1.43, 2.25, 21.54], [2.51, 3.87, 21.95], [0.03, 1.29, 22.81], [-5.81, 8.25, 23.15], [1.27, 4.65, 23.15], [1.2, 2.08, 24.51], [-5.89, 5.68, 24.52], [0.1, 3.87, 24.87], [-7.13, 6.45, 25.71], [1.53, 4.81, 26.15], [-6.03, 8.04, 26.13], [-6.12, 5.46, 27.29], [1.41, 2.28, 27.34], [2.55, 3.87, 27.78], [0.08, 1.36, 28.64], [-5.82, 8.01, 28.9], [1.39, 4.75, 28.92], [-3.53, 2.28, 7.2], [3.71, 5.47, 7.2], [-4.75, 3.88, 7.74], [-2.39, 1.29, 8.32], [-3.36, 4.89, 8.84], [-1.3, 2.85, 8.84], [3.59, 5.47, 9.99], [-3.41, 2.28, 9.98], [-2.33, 3.87, 10.43], [0.15, 6.45, 11.24], [-1.09, 3.09, 11.61], [-3.57, 4.65, 11.61], [-3.63, 2.07, 12.97], [3.81, 5.67, 12.97], [-4.75, 3.87, 13.31], [-2.39, 1.29, 14.17], [-3.35, 4.84, 14.58], [-1.31, 2.91, 14.58], [3.59, 5.49, 15.76], [-3.41, 2.25, 15.76], [-2.33, 3.87, 16.17], [0.15, 6.45, 17.03], [-1.09, 3.09, 17.37], [-3.57, 4.65, 17.37], [-3.63, 2.07, 18.75], [3.81, 5.67, 18.75], [-4.75, 3.87, 19.09], [-2.39, 1.29, 19.95], [-3.35, 4.84, 20.36], [-1.31, 2.91, 20.36], [3.59, 5.49, 21.54], [-3.41, 2.25, 21.54], [-2.33, 3.87, 21.95], [0.15, 6.45, 22.81], [-1.09, 3.09, 23.15], [-3.57, 4.65, 23.15], [-3.63, 2.06, 24.55], [3.8, 5.68, 24.55], [-4.75, 3.88, 24.86], [2.57, 6.44, 25.75], [-3.39, 4.89, 26.15], [-1.34, 2.93, 26.12], [3.63, 5.49, 27.39], [-3.45, 2.26, 27.33], [-2.35, 3.89, 27.69], [0.14, 6.43, 28.62], [-1.27, 2.99, 28.91], [-3.46, 4.75, 28.97], [0.3, 1.3, 50.22], [-2.22, 2.06, 50.31], [2.32, 2.8, 49.92], [0.16, 4.99, 49.42], [-5.66, 7.92, 49.17], [-5.17, 9.62, 48.88], [-0.41, 2.59, 48.06], [0.16, 4.26, 47.83], [-3.39, 1.89, 47.61], [1.76, 4.11, 47.08], [-8.14, 5.21, 46.76], [3.74, 5.75, 46.5], [-7.19, 7.27, 45.24], [-0.27, 2.69, 45.01], [-5.18, 8.87, 44.7], [2.29, 5.91, 44.24], [-1.31, 3.6, 43.91], [-7.99, 5.27, 43.66], [1.62, 3.44, 42.9], [2.19, 5.11, 42.65], [-1.4, 2.81, 42.32], [3.77, 5.0, 41.86], [1.15, 6.03, 41.56], [0.82, 1.45, 41.32], [-5.19, 8.11, 40.05], [1.73, 3.53, 39.82], [-0.88, 4.55, 39.52], [-0.67, 1.59, 39.05], [0.69, 4.45, 38.72], [1.26, 6.11, 38.47], [3.62, 4.29, 37.72], [-0.76, 0.79, 37.47], [0.6, 3.65, 37.14], [-8.75, 5.85, 36.67], [-1.8, 1.71, 36.37], [-6.73, 7.45, 36.14], [-0.87, 3.84, 34.87], [3.78, 4.27, 34.54], [1.11, 5.52, 34.38], [1.24, 2.67, 33.58], [2.7, 5.33, 33.6], [-1.6, 1.81, 33.39], [-8.5, 5.11, 32.74], [1.36, 1.59, 32.18], [2.59, 4.76, 31.96], [-6.58, 6.79, 31.56], [0.18, 1.79, 30.81], [-4.73, 8.6, 31.2], [-2.0, 6.46, 50.22], [-4.52, 7.22, 50.31], [-4.94, 2.8, 49.92], [-7.1, 4.99, 49.42], [-3.36, 2.76, 49.17], [-2.87, 4.46, 48.88], [-2.71, 7.75, 48.06], [-7.09, 4.26, 47.83], [-5.69, 7.06, 47.61], [-5.49, 4.11, 47.08], [-0.88, 5.21, 46.76], [-3.52, 5.75, 46.5], [0.06, 7.27, 45.24], [-2.57, 7.85, 45.01], [-2.88, 3.71, 44.7], [-4.97, 5.91, 44.24], [-3.61, 8.76, 43.91], [-0.74, 5.27, 43.66], [-5.63, 3.44, 42.9], [-5.06, 5.11, 42.65], [-3.7, 7.97, 42.32], [-3.49, 5.0, 41.86], [-6.1, 6.03, 41.56], [-1.48, 6.61, 41.32], [-2.89, 2.95, 40.05], [-5.53, 3.53, 39.82], [-8.14, 4.55, 39.52], [-2.97, 6.75, 39.05], [-6.56, 4.45, 38.72], [-5.99, 6.11, 38.47], [-3.63, 4.29, 37.72], [-3.06, 5.95, 37.47], [-6.66, 3.65, 37.14], [-1.49, 5.85, 36.67], [-4.1, 6.87, 36.37], [0.52, 7.45, 36.14], [-3.12, 8.9, 34.9], [-3.49, 4.3, 34.57], [-6.14, 5.44, 34.4], [-1.01, 7.61, 33.42], [-4.57, 5.31, 33.56], [-3.95, 6.95, 33.36], [-1.43, 4.97, 32.44], [-1.21, 6.66, 31.95], [-4.63, 4.57, 31.98], [0.22, 6.68, 30.82], [-2.57, 7.11, 30.95], [-2.57, 3.03, 31.19]], "largest_force_eV_per_A": 0.027}, "run_times": ["structure search with the learned potential PET-MAD and D3 (240 atoms): 875 s on 16 vCPUs (AMD EPYC).", "r²SCAN+rVV10 potentials and edges of a bulk crystal in our DFT code, 2 runs (12 atoms): 5 to 6 s each on 16 vCPUs (AMD EPYC).", "HSE06 band edges of a bulk crystal in our DFT code, 2 runs (12 atoms): 8 to 9 s each on 16 vCPUs (AMD EPYC).", "r²SCAN+rVV10 relaxation of a slab in our DFT code, 3 runs (96 to 240 atoms): 110 to 493 s each on 16 vCPUs (AMD EPYC, Intel Xeon).", "r²SCAN+rVV10 single point of a slab in our DFT code, 3 runs (96 to 240 atoms): 67 to 266 s each on 16 vCPUs (AMD EPYC, Intel Xeon)."]}